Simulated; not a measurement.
{"material": "amorphous Sb₁₈Si₁₀Se₇₂", "family": "chalcogenide glasses", "design": {"Ge": 0, "As": 0, "Sb": 18, "Si": 10, "Ga": 0, "chalcogens": {"Se": 100}}, "nominal_atomic_percent": {"Sb": 18, "Si": 10, "Se": 72.0}, "method": "One small cell of this glass. Two learned potentials were used, both NEPs fitted to r²SCAN-D3. The second is the first, fitted further with 1,739 structures of Sb with S, Se or Te. The second quenched this cell from the melt, at the density of its own larger glasses. The first's quench, which is also among the runs, only gave the glass's own record its density. r²SCAN-D3 in the DFT code relaxed the atoms without spin, with the volume held, and HSE06 was run on the result. A gap lies between a cell's highest filled and lowest empty levels at Γ. The gap without tail states leaves about four orbitals per hundred atoms out of each band. The formation energy is from the elements' crystals, with no correction. The quench is many orders of magnitude faster than any real melt's, and the glass has no hydrogen or pores, so a deposited film may be denser or lighter. This composition may crystallise or unmix when it is really melted. The potentials' structures are approximate, which can leave the gaps a little too narrow, and the second's haven't been compared with measurements. No glass with Sb and without Ge was compared with measurements.", "check_against_measurements": "None of these values has been checked against measurements.", "atoms_in_the_cell": {"Sb": 14, "Se": 57, "Si": 8}, "shows_crystalline_order": false, "formation_energy_ev_per_atom": -0.191, "r2scan_gap_ev": null, "r2scan_gap_without_tail_states_ev": 1.813, "hse06_gap_ev": null, "hse06_gap_without_tail_states_ev": 2.324, "relaxation": {"converged": true, "largest_force_left_ev_per_angstrom": 0.042}, "structure_from_the_learned_potential": {"cubic_cell_side_angstrom": 13.491, "positions_angstrom": {"Sb": [[0.611, 9.497, 10.466], [2.379, 3.61, 0.15], [1.924, 0.394, 11.385], [7.847, 7.581, 11.282], [12.167, 7.963, 1.822], [5.738, 4.403, 6.904], [13.22, 1.841, 8.673], [8.697, 6.149, 1.765], [9.309, 2.218, 8.762], [5.773, 12.401, 7.428], [12.93, 9.313, 5.39], [2.488, 6.382, 5.291], [6.255, 2.115, 2.882], [4.778, 10.811, 13.415]], "Se": [[7.119, 2.857, 0.492], [2.556, 8.905, 6.142], [1.395, 10.367, 12.832], [10.651, 13.469, 2.788], [0.648, 2.631, 10.996], [9.473, 4.749, 8.206], [4.726, 13.202, 2.497], [8.862, 12.275, 9.597], [10.626, 10.033, 4.31], [7.941, 11.201, 2.142], [9.649, 2.958, 4.882], [0.128, 12.339, 12.537], [10.463, 2.276, 13.33], [13.135, 3.007, 5.314], [10.543, 11.526, 8.11], [8.585, 13.398, 1.617], [4.95, 9.628, 3.351], [7.765, 4.182, 4.231], [6.231, 6.644, 0.804], [10.211, 8.41, 10.39], [1.32, 10.851, 2.911], [6.398, 6.588, 9.304], [11.133, 6.34, 5.235], [4.188, 3.892, 2.235], [13.188, 5.978, 10.102], [0.872, 12.596, 4.426], [1.982, 0.859, 7.783], [5.037, 6.034, 4.982], [4.359, 8.818, 11.731], [2.368, 10.875, 9.117], [1.911, 3.051, 4.65], [11.763, 1.724, 1.688], [5.834, 10.008, 8.496], [13.273, 4.094, 7.399], [4.995, 2.036, 6.003], [1.753, 7.145, 10.251], [12.496, 5.456, 12.256], [3.371, 4.406, 8.088], [8.734, 1.394, 6.35], [2.997, 1.106, 0.143], [3.704, 12.086, 5.868], [7.882, 7.749, 3.649], [8.621, 8.408, 6.974], [8.674, 5.148, 11.764], [5.053, 12.338, 11.295], [7.373, 10.406, 0.021], [11.197, 0.769, 11.649], [13.271, 11.74, 6.298], [7.178, 11.88, 5.285], [2.165, 7.381, 2.883], [6.852, 2.729, 9.563], [4.241, 4.441, 12.05], [9.842, 12.344, 11.738], [10.003, 8.055, 0.442], [12.33, 8.351, 7.746], [0.348, 6.784, 0.15], [11.61, 5.665, 3.021]], "Si": [[7.772, 4.838, 9.725], [5.197, 11.757, 4.18], [5.553, 4.493, 0.431], [2.754, 9.34, 3.907], [10.277, 9.25, 8.275], [9.676, 8.076, 4.951], [4.358, 10.485, 10.18], [2.899, 2.64, 6.713]]}}, "structure_relaxed_by_dft": {"cubic_cell_side_angstrom": 13.491, "positions_angstrom": {"Sb": [[0.439, 9.522, 10.783], [2.375, 3.421, 13.447], [2.327, 0.101, 11.462], [7.644, 7.671, 11.289], [12.336, 7.956, 1.851], [5.795, 4.403, 6.846], [13.42, 1.8, 8.892], [8.889, 6.108, 1.672], [9.564, 2.275, 8.412], [5.629, 12.257, 7.353], [12.949, 9.41, 5.496], [2.409, 6.318, 5.705], [6.061, 2.386, 2.664], [4.869, 10.554, 0.348]], "Se": [[7.053, 3.018, 0.332], [2.557, 8.904, 6.371], [1.471, 10.122, 13.112], [10.945, 0.225, 1.725], [0.629, 2.258, 11.396], [9.44, 4.81, 7.775], [5.213, 12.679, 2.161], [8.601, 12.687, 9.187], [10.669, 10.104, 4.35], [8.517, 10.932, 1.972], [9.398, 2.812, 4.479], [0.498, 12.249, 12.845], [10.386, 2.504, 12.226], [13.04, 3.041, 5.846], [10.343, 11.768, 7.864], [8.621, 13.251, 2.237], [4.933, 9.341, 3.47], [7.484, 4.15, 4.142], [6.418, 6.754, 0.657], [9.664, 9.212, 10.393], [1.228, 10.671, 3.093], [6.383, 6.377, 9.389], [11.376, 6.558, 5.329], [4.146, 4.172, 2.152], [12.589, 6.275, 10.45], [0.7, 12.642, 4.279], [2.161, 0.823, 7.914], [4.927, 6.156, 5.157], [4.439, 8.532, 11.669], [2.222, 10.783, 9.373], [1.745, 3.05, 4.914], [11.021, 2.412, 1.094], [5.635, 9.919, 8.537], [13.226, 4.196, 7.917], [5.005, 2.062, 5.845], [1.285, 7.094, 10.294], [12.664, 5.161, 12.606], [3.438, 4.352, 8.145], [8.899, 1.212, 6.084], [3.452, 1.131, 0.073], [3.686, 12.202, 5.588], [8.014, 7.601, 3.634], [8.541, 8.372, 6.952], [9.133, 5.475, 11.462], [4.92, 12.112, 11.635], [7.481, 10.363, 13.445], [11.197, 0.452, 11.533], [13.37, 11.845, 6.355], [7.183, 11.679, 5.351], [2.003, 7.251, 3.219], [7.281, 2.669, 9.636], [4.117, 4.776, 12.042], [9.282, 12.604, 11.449], [10.24, 7.915, 0.337], [12.184, 8.634, 7.893], [0.507, 6.555, 0.359], [11.625, 5.757, 3.123]], "Si": [[8.04, 4.835, 9.583], [5.279, 11.54, 4.099], [5.526, 4.702, 0.328], [2.755, 9.211, 4.129], [10.082, 9.475, 8.228], [9.708, 8.175, 5.003], [4.277, 10.298, 10.33], [3.016, 2.577, 6.795]]}}, "notes_on_the_results": {"why_null": "Values of r2scan_gap_ev and hse06_gap_ev that aren't known to be sound are left out."}, "run_times": ["the first learned potential's quench at 0.5 K/ps in LAMMPS, 4 melts to a run, 4 runs (400 atoms): 5,841 to 5,943 s each on 4 vCPUs (AMD EPYC).", "the second learned potential's quench at 0.5 K/ps in LAMMPS, 16 melts to a run: 5,404 s on 16 vCPUs (AMD EPYC).", "the second learned potential's quench of small cells in LAMMPS, 6 cells to a run: 95 s on 8 vCPUs (Intel Xeon).", "r²SCAN-D3 relaxation of the atoms in the DFT code, 6 cells to a run: 582 s on 16 vCPUs (Intel Xeon).", "HSE06 single point, 6 cells to a run: 268 s on 16 vCPUs (Intel Xeon).", "r²SCAN-D3 single point, 6 cells to a run: 45 s on 16 vCPUs (AMD EPYC)."]}